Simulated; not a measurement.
{"formula": "YCmO4", "space_group": "R-3m", "property": "Bader charges", "method": {"name": "r²SCAN, with Bader's analysis of the density", "program": "our DFT code", "known_error": "In our tests on over 100 crystals, our DFT code's and VASP's mean charges of an element differed by 0.01 e in the median, and by about 0.3 e at most, in perchlorates, where our DFT code's match a calculation with all the electrons."}, "notes": ["Sites are numbered by element in the order of the structure's list, and are given only where an element's atoms differ by 0.05 e or more.", "A Bader charge is not an oxidation state: in a salt it's usually smaller, and in an alloy it also counts how the atoms share the space.", "Our own script averages the atoms' charges, and gives any maximum of the density on a bond between two like atoms of a non-metal or metalloid to those atoms.", "Electrons between the atoms, as in an electride, count as an atom's unless the density has a maximum there.", "The values leave out spin–orbit coupling.", "The remaining notes are on the crystal's structure and ground state.", "Nearly all the compounds of Cm from which the hull is built are copies of like elements' compounds, so a missing competing phase is likelier than usual.", "A partly filled 5f shell has several states in r²SCAN, and a calculation can end in one that is up to 0.1 eV per atom above the lowest, with another gap and another ranking of the magnetic orders.", "The ground state's moments on curium are the spins alone, without the orbital moments that spin–orbit coupling brings. The real moments on curium, and their order, may be quite different, or they may vanish.", "r²SCAN can choose the wrong magnetic order in a metal."], "caution": "The crystal's structure or ground state is in some doubt; see the notes after the results.", "values": {"mean_charges_e": {"Y": 2.28, "Cm": 2.4, "O": -1.17}, "charges_of_unlike_sites_e": {"O1": -1.12, "O2": -1.22}, "mean_basin_volumes_Å3": {"Y": 12.1, "Cm": 14.1, "O": 12.8}}, "structure": {"cell": {"a": 3.839, "c": 18.15}, "sites": [["Y", "3a", 0, 0, 0], ["Cm", "3b", 0, 0, 0.5], ["O", "6c", 0, 0, 0.1298], ["O", "6c", 0, 0, 0.3795]], "relaxed_in": "r²SCAN", "starting_structure": "a guess, made by putting other elements into another crystal's structure, with its cell estimated from like compounds, by learned potentials and a fit to DFT's volumes"}, "ground_state": {"method": "r²SCAN", "program": "our DFT code", "energy_above_hull_meV_per_atom": 67, "magnetic_order": "ferromagnetic"}, "notes_on_the_results": {"notes": ["The remaining notes are on the crystal's structure and ground state.", "Another structure of this formula, one built by analogy with a form of SmYO₄, in space group Cm, lies 17 meV per atom below the crystal.", "r²SCAN puts the filled 5f levels of curium too high and the empty ones too low, which can close a gap, and then makes its magnetic order unreliable. Such salts are usually insulators, so the real crystal may well have a gap."]}, "run_times": {"this_property": ["Our DFT code, r²SCAN single point with Bader charges (6 atoms, 1,600 k-points, spin-polarised): 77 s on 4 vCPUs (Intel Xeon)."]}}